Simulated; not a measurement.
{"property": "binding of a point defect to a dislocation", "host": "Ru", "host_structure": "hcp", "dislocation": "prismatic ⟨a⟩ edge dislocation", "burgers_vector": "1/3⟨11-20⟩, 2.69 Å long", "line": "[0001]", "glide_plane": "{1-100}", "defect": "S in place of Ru", "series": ["Substitutes for Ru, and its vacancy, at the prismatic ⟨a⟩ edge dislocation in Ru, by defect", "S in place of Ru at the dislocations of Ru, by dislocation", "Substitutional S at the prismatic ⟨a⟩ edge dislocation in hcp elements, by host"], "definition": "The defect's energy in the perfect crystal less that at its best place found at the core, each over the same cell without it, so that a positive value means attraction. The defect is defined by the atoms added and removed, and may take any shape.", "cell": "A periodic cell of 648 atoms, 8.5 Å long along the line, has two straight dislocations of opposite sign. Each lies 21 Å from the nearest other, and the cell was strained to cancel its mean normal stresses across the line, which leaves shear stresses of up to 0.3 GPa. Like dislocations repeat every 37 Å on a glide plane, which makes a split or spread core narrower than a lone one. One dislocation takes the defect.", "method": "Plane-wave PAW DFT in our DFT code, at 0 K, with no vibrations or spin–orbit coupling. Every run has a cutoff of 330 eV (the middle of its fade, and below the program's default for many elements), with our DFT code's larger frozen core for Ru, and Gaussian smearing of 0.25 eV. PBEsol relaxed the structures, at its own lattice. The values in r²SCAN and RPBE are single points on those, scaled to each one's own volume. Each supercell's energy follows our DFT code's search for lower electronic states, magnetic ones included. The reference is a perfect supercell of 256 atoms with the same length along the line. Forces are under 0.02 eV/Å, with the atoms over 11 Å across the line from the defect held, on a 1×1×2 k-mesh that is shifted by a quarter step. Half-shifted meshes of 2×2×7 and 3×3×7 in the two cells, run from the same moments with no new search, change PBEsol's binding by +0.05 eV, which is added to each method's value. They also decide between places within 0.08 eV.", "search": "At the core the learned potential PET-MAD made 47 relaxations, from unlike sites and from random leaps. DFT relaxed 5 structures: the lowest of those and some sites picked for their strain or bonding. The perfect crystal was searched likewise, with 1 in DFT.", "known_errors": "This kind of calculation narrowly missed its check against measurements. r²SCAN gave 9 of 13 bindings within a factor of 1.5 (median error 18%), while H in Al, N in Fe, O in Ta and Ag in Al were 36 to 70% too weak. Differences between like cases had 13 of 16 signs right, but a median error of 53%, where 50% was allowed. That covers only the hosts Al, Fe, Ni, Cu, Ag, Ta and W. In a test with embedded-atom potentials, this cell bound a vacancy 27% more strongly in Mg and 57% more strongly in Zr than a cell over twice as wide. In 5 DFT repeats, a line at least half as long again changed the binding by 0.015 eV (3%) on average. In 11 random cases, a search twice as wide and from another seed changed none by over 0.03 eV (3%). On nine bindings in Al, Cu, Mo and W, eight of them in smaller cells, r²SCAN in VASP differed by 0.012 eV (2%) on average, and by at most 0.035 eV (9%). On 27 in Al, Nb and Ta it differed by 0.029 eV (4%) on average, and most for Fe, whose moments differed too: by 0.12 eV (14%) in Ta, and by 0.23 eV in Nb, where our DFT code found no binding. In 58 tests of r²SCAN, PBEsol and RPBE on small cells, these settings gave forces within 0.5% of those at 600 eV with the default cores.", "binding_energy_eV": {"PBEsol": 2.72, "r²SCAN": 2.84, "RPBE": 2.59}, "agreement": "All find attraction. They span 0.25 eV, or 9% of their mean size.", "by_place": {"about": "PBEsol's binding at each unlike place that it relaxed, on the relaxations' mesh, plus the finer meshes' change of the best place's binding. So the other rows can be 0.1 eV off.", "columns": ["x from the core's middle (Å)", "y", "the clean site's volume (% over the crystal's)", "nearest atoms", "binding (eV)"], "rows": [[0.5, 2.5, 11.1, "5 Ru at 2.20–2.35 Å", 2.72], [0.4, -0.1, 3.6, "6 Ru at 2.20–2.47 Å", 2.53], [-0.9, 1.3, 21.2, "7 Ru at 2.35–2.78 Å", 1.9], [0.5, -4.0, -5.0, "10 Ru at 2.37–2.79 Å", 0.34], [16.4, 0.4, 0.0, "9 Ru at 2.32–2.86 Å", 0.02, "between the dislocations"]]}, "structures_in_PBEsol": {"about": "Of the main states. Atoms are given in Å from the guest, with z along the line, and at the core y normal to {1-100}. The crystal's nearest neighbours are 2.66 Å apart. A Löwdin charge depends on its basis, and suits only a comparison of the two places.", "clean_core": {"atoms_unlike_the_crystal's_by_common_neighbour_analysis_in_4.25_ang_of_line": {"bcc": 1, "other": 9}}, "at_the_core": {"ang_from_the_core's_middle": 2.5, "side": "away from the extra half-plane (stretched)", "clean_site's_Voronoi_volume_percent_over_the_crystal's": 11.1, "nearest_atoms": "5 Ru at 2.20–2.35 Å", "ang_off_its_site": 0.53, "host_atoms_that_moved_over_0.3_bonds": 0, "Lowdin_charge_e": 0.15, "moment_added_to_the_cell_muB": 0.0, "atoms": ["S 0.00 0.00 0.00", "Ru -0.03 -2.20 0.00", "Ru 0.01 0.87 -2.12", "Ru 0.01 0.87 2.12", "Ru -1.64 1.66 0.00", "Ru 1.62 1.70 0.00", "Ru 1.87 -1.34 -2.11", "Ru 1.87 -1.34 2.11", "Ru -1.87 -1.38 -2.13", "Ru -1.87 -1.38 2.13", "Ru 3.28 -0.46 0.00", "Ru -3.28 -0.51 0.00", "Ru 2.36 -2.93 0.00", "Ru -2.42 -2.98 0.00", "Ru -3.08 1.00 -2.14", "Ru 3.07 1.06 -2.14", "Ru -3.08 1.00 2.14", "Ru 3.07 1.06 2.14", "Ru -0.01 3.97 0.00"]}, "in_the_perfect_crystal": {"nearest_atoms": "9 Ru at 2.33–2.81 Å", "ang_off_its_site": 0.43, "host_atoms_that_moved_over_0.3_bonds": 0, "Lowdin_charge_e": -0.01, "moment_added_to_the_cell_muB": 0.0, "atoms": ["S 0.00 0.00 0.00", "Ru -0.05 1.56 1.72", "Ru 1.33 -0.83 1.72", "Ru -1.42 -0.82 1.71", "Ru 1.31 2.32 -0.43", "Ru 2.66 -0.03 -0.43", "Ru -1.42 2.32 -0.43", "Ru 1.30 -2.40 -0.43", "Ru -2.78 -0.03 -0.44", "Ru -1.41 -2.39 -0.44", "Ru -0.05 1.51 -2.57", "Ru 1.28 -0.81 -2.57", "Ru -1.39 -0.81 -2.57", "Ru 2.64 1.52 1.71", "Ru -2.75 1.52 1.71", "Ru -0.05 -3.14 1.71", "Ru -0.06 -0.03 3.84", "Ru 2.64 1.52 -2.54"]}}, "run_times": ["PBEsol relaxation of the host alone in the dipole's cell, with a search for lower electronic states, in our DFT code (648 atoms): 195 s on one H200.", "a search of a defect's sites and shapes, with the learned potential PET-MAD, 2 runs (256 to 648 atoms): 240 to 685 s each on 16 vCPUs (AMD EPYC).", "PBEsol relaxation of the defect in the dipole's cell, with a search for lower electronic states, in our DFT code, 4 runs (648 atoms): 146 to 180 s each on one H200.", "PBEsol relaxation of the defect in the dipole's cell, with a search for lower electronic states, in our DFT code (648 atoms): 177 s on one H100.", "PBEsol single point of the host alone in the dipole's cell, on a finer mesh, in our DFT code (648 atoms): 81 s on one H200.", "PBEsol single point of the defect in the dipole's cell, on a finer mesh, in our DFT code (648 atoms): 93 s on one H100.", "r²SCAN single point of the defect in the dipole's cell, with a search for lower electronic states, in our DFT code (648 atoms): 265 s on one H100.", "r²SCAN single point of the host alone in the dipole's cell, with a search for lower electronic states, in our DFT code (648 atoms): 259 s on one H200.", "RPBE single point of the defect in the dipole's cell, with a search for lower electronic states, in our DFT code (648 atoms): 138 s on one H200.", "RPBE single point of the host alone in the dipole's cell, with a search for lower electronic states, in our DFT code (648 atoms): 136 s on one H200.", "PBEsol relaxation of the host alone in the perfect supercell, with a search for lower electronic states, in our DFT code (256 atoms): 602 s on 16 vCPUs (AMD EPYC).", "PBEsol relaxation of the defect in the perfect supercell, with a search for lower electronic states, in our DFT code (256 atoms): 1,309 s on 16 vCPUs (AMD EPYC).", "PBEsol single point of the host alone in the perfect supercell, on a finer mesh, in our DFT code (256 atoms): 25 s on one H200.", "PBEsol single point of the defect in the perfect supercell, on a finer mesh, in our DFT code (256 atoms): 26 s on one H200.", "r²SCAN single point of the defect in the perfect supercell, with a search for lower electronic states, in our DFT code (256 atoms): 1,832 s on 16 vCPUs (AMD EPYC).", "r²SCAN single point of the host alone in the perfect supercell, with a search for lower electronic states, in our DFT code (256 atoms): 907 s on 16 vCPUs (AMD EPYC).", "RPBE single point of the defect in the perfect supercell, with a search for lower electronic states, in our DFT code (256 atoms): 1,254 s on 16 vCPUs (Intel Xeon).", "RPBE single point of the host alone in the perfect supercell, with a search for lower electronic states, in our DFT code (256 atoms): 582 s on 16 vCPUs (AMD EPYC)."]}